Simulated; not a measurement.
{"film": "amorphous In–Ga–Zn oxide (In:Ga:Zn = 1:1:4)", "defect": "one F in place of an O", "series": "F atoms in place of O in amorphous In–Ga–Zn oxide (In:Ga:Zn = 1:1:4), from site to site", "method": "Plane-wave PAW DFT in our DFT code, at the one k-point (¼, ¼, ¼) and at the film's own fixed lattice. r²SCAN found the structures, with the middle of a smooth cutoff at 330 eV in the searches and then at 540 eV. HSE06, DD-PBE0 and HISS are single points at those structures, at 510 eV. DD-PBE0 has 1/ε∞ = 0.272 of exact exchange, by the film's calculated ε∞, and HISS is a double range-separated hybrid. An even number of electrons was relaxed without spin, and then tested for a lower magnetic state in r²SCAN, but not in the hybrids. \"HSE06, relaxed\" is no single point, but has each structure converged again in HSE06. At each charge DFT relaxed starting structures about the site. Where a first round of those gave a form of the wanted sort, with an even number of electrons, a learned potential proposed more. The lowest form of that sort was taken, which needn't be the lowest in the cell. Where hops were searched, it then settled, step by step, into any lower minimum that it reaches with its charge kept, either over less than 0.2 eV or, if that minimum is no hop away, by a way no higher than its lowest hop. The film wasn't annealed about it. At +1 it's the ion F⁻ at the chosen O's site, or within 2.5 Å of it. At −1, r²SCAN searched for a form that traps two further electrons on metals, of which one lies within 4.2 Å of that site or of the ion. Where there is none, or the level (+1/−1) lies over the conduction edge, it's a shallow donor as far as this search shows, and any such trap is at most metastable. Its starts had the ion at or beside its site, so that form and level are for an ion that has had no time to diffuse away. Parting into a neutral vacancy and a distant ion is often lower, and is estimated apart, where both were calculated. That adds the vacancy's formation energy to that of the added ion that is its cell's lowest in r²SCAN, with no interaction or barrier. Charge 0 wasn't searched, since all three traps of one electron that we tested gave it to the band in a larger cell. A hop moves the defect by over 1.5 Å, or changes which anions are bonded to each other. It keeps its charge all the way, and in r²SCAN has a barrier back of at least 0.15 eV. Ways on which the charge leaves for a band weren't aimed at, and don't count. A move of under 2.5 Å counts only if the ion both loses a metal and gains one. Changing places with an O was hardly searched. A hop may only cross the void that it's in, and leaving that can take several times as much, so the lowest doesn't show how mobile it is. Its hops were aimed at places between the film's atoms. Most leave its own site vacant, though an O may move in. Those by way of a second vacancy, which may be far lower, weren't searched. A hop's barrier is r²SCAN's highest saddle over the start, with no zero-point energy or correction for images. Where it has several, those within 0.1 eV of that one were tested too, and some lower ones, as where its prefactor is large. Its rate adds the waiting time over any of them that lengthens the wait by a quarter or more in some method. An untested one may still be the slowest. A rate is along that one way, and counts no time in any minimum but the start. A hop's end may fall further. A single hop may be undone, so these aren't the activation energies of diffusion. Climbing-image nudged elastic bands (NEBs) ran towards the likeliest neighbouring minima. A saddle was sought at each hump, and any that converged was relaxed down both sides, until saddles, or NEBs with no hump, joined the two ends, or a few rounds had run. The lowest hops found are given, with each sort of end in turn. Rates are from harmonic transition-state theory with quantum modes and no thermal expansion, times Skodje and Truhlar's tunnelling factor for a parabolic barrier. A prefactor is one saddle's rate divided by exp(−barrier/kT), so it includes the zero-point energy, which the barrier leaves out. Every method's rate has r²SCAN's prefactor, in which any other mode within 15 cm⁻¹ of zero counts as 15. The modes are the whole cell's, at the lower cutoff. Structures and charges are r²SCAN's. A way that was still unjoined after a few rounds of NEBs was dropped, unless those put it under every joined hop, in which case more were run. In, Ga and Zn count as bonded to O, F or N within 2.65, 2.35 and 2.5 Å, and to Cl within 0.35 more. Two anions are bonded within 2.1 Å, or 2.3 with Cl. A metal's count of O leaves out an added O₂. Its bond to O is broken or made if it passes that length by 0.15 Å on both sides.", "film's_making": "The film is modelled by 6 cubic, periodic and stoichiometric cells of 156 atoms, with no surface and no hydrogen of their own. A learned potential cooled each from a melt, at 10 K/ps from 1,900 to 700 K, at no pressure. 2 more of this film's cells were dropped for beginning to crystallise. r²SCAN relaxed the cells to zero pressure, though a cube keeps a shear stress of about 1 GPa, and aged them: it put a vacancy (neutral, and +2) or a proton at each O, or a hydride beside each metal atom, relaxed, undid that and relaxed again, and kept any form that was over 0.04 eV lower with no O–O or metal–metal bond. A wider search can still find lower ones. A sputtered or ALD film isn't made so, and its structure may differ.", "known_errors": "At 14 sites of seven such defects in two compositions, r²SCAN's search was repeated with about twice the starts and paths. Two, of F and Cl in an O's place, found lower starts and hadn't ended. Of the others' 14 lowest barriers, eight stayed within 0.05 eV, and six fell, by 3 to 23%, so a lower hop is often missed. Converged again in cells four times as large, in r²SCAN at the lower cutoff, 13 barriers moved by 0.06 eV (root mean square; 4% of their mean), and one of them by about 20%. Another, which moves 26 atoms, didn't converge there. At the same structures, 94 r²SCAN barriers, none of them O₂'s, differed in VASP by 0.05 eV (root mean square; 4% of their mean), and the oxide ion's by 9%. Against the RPA at the same structures, 131 barriers of F, Cl, N₂ and the oxide ion differed by 8% in r²SCAN, 4% in HSE06, 5% in DD-PBE0 and 14% in HISS (root mean squares, over their mean of 1.3 eV). These defects' prefactors weren't tested, and nor was the harmonic approximation.", "lab_check": "We know of no measured barrier or rate that is surely this defect's, so these values are unchecked.", "cell": {"atoms": "In12 Ga12 Zn48 O84", "side_Å": 12.51, "film's_density_g/cm³": 5.7}, "site": "cell 6, site 94 (Ga2Zn2), an O that was chosen at random, apart from its cell's others", "charges": [{"charge": "+1", "start": {"it_is": "a fluoride ion", "its_anions": [{"atom": "F", "its_metals_(and_how_many_O_each_has)": "Ga at 1.88 Å (3 O), Ga at 2.00 Å (4 O), Zn at 2.49 Å (4 O)", "Bader_charge_e": -0.79}]}, "search": "18 relaxations at neighbouring places, 21 NEBs and 21 saddles, some of which may be the same", "hops": [{"hop": "F moves to another place", "its_move_Å": 2.52, "its_metals": {"kept": "Ga", "lost": "GaZn", "gained": "InZn"}, "from_its_site_at_the_start_and_the_end_Å": [0.2, 2.5], "an_O_ends_within_1_Å_of_where_it_was": false, "saddles_on_the_way": 1, "film's_change": {"furthest_move": "F by 2.52 Å", "move_over_0.5_Å": "1 F, 3 O and 1 Zn", "bonds_broken": "2 In–O and 1 Zn–O", "bonds_made": "1 In–O, 1 Ga–O and 1 Zn–O"}, "saddle": {"its_unstable_mode_moves_most": "O", "its_anions": [{"atom": "F", "its_metals_(and_how_many_O_each_has)": "Ga at 1.89 Å (4 O), Ga at 1.99 Å (4 O), Zn at 2.25 Å (4 O)", "Bader_charge_e": -0.79}], "moving_O's_metals": "Zn at 1.92 Å (4 O), Ga at 1.95 Å (4 O), Zn at 1.99 Å (4 O), Ga at 2.32 Å (4 O)", "atoms_within_3.5_Å_of_the_moving_O_xyz": "O 0.00 0.00 0.00; Zn -1.02 0.51 1.55; Ga 0.57 -1.86 -0.03; Zn 0.62 1.73 -0.75; Ga -1.30 -0.09 -1.92; F -1.12 -1.78 -1.09; O 2.45 1.33 -0.24; O 1.57 -1.78 1.60; O -0.38 1.44 -2.48; O 1.82 -1.75 -1.43; O -2.59 1.25 0.64; In 2.44 0.54 1.76; O -0.66 -0.55 3.16; Zn 2.94 -0.02 -1.60; O -0.39 3.34 -0.38", "imaginary_wavenumber_cm⁻¹": 123}, "end": {"it_is": "a fluoride ion", "its_anions": [{"atom": "F", "its_metals_(and_how_many_O_each_has)": "Ga at 2.02 Å (4 O), In at 2.20 Å (5 O), Zn at 2.41 Å (4 O)", "Bader_charge_e": -0.81}]}, "end_over_the_start_eV": {"r²SCAN": 0.46, "HSE06": 0.41, "DD-PBE0": 0.41, "HISS": 0.42, "HSE06, relaxed": 0.41}, "barrier_eV": {"r²SCAN": 1.19, "HSE06": 1.21, "DD-PBE0": 1.22, "HISS": 1.32, "HSE06, relaxed": 1.21}, "barrier's_range_across_methods": {"eV": 0.14, "percent_of_their_mean": 11}, "zero-point_change_eV": -0.04, "rates": {"100 °C": {"prefactor_THz": 180.0, "log10_of_the_rate_per_second": {"r²SCAN": -1.8, "HSE06": -2.1, "DD-PBE0": -2.3, "HISS": -3.6, "HSE06, relaxed": -2.1}, "range_in_decades": 1.9}, "250 °C": {"prefactor_THz": 160.0, "log10_of_the_rate_per_second": {"r²SCAN": 2.8, "HSE06": 2.5, "DD-PBE0": 2.4, "HISS": 1.5, "HSE06, relaxed": 2.6}, "range_in_decades": 1.3}, "400 °C": {"prefactor_THz": 160.0, "log10_of_the_rate_per_second": {"r²SCAN": 5.3, "HSE06": 5.1, "DD-PBE0": 5.0, "HISS": 4.3, "HSE06, relaxed": 5.2}, "range_in_decades": 1.0}}}], "barriers_of_the_other_hops_that_were_found,_in_r²SCAN_at_the_lower_cutoff_eV": [1.25, 1.35, 1.79], "notes": ["r²SCAN's search also met a minimum 0.61 eV under the start, with the defect 3.4 Å away and 8 of the atoms moved by over 0.5 Å."]}], "note_on_the_runs": "A run of rough relaxations has up to four, with the time of all and the steps of the longest.", "run_times": ["rough r²SCAN relaxations of a search, in our DFT code, 5 runs (156 atoms): 396 to 909 s each on 4 vCPUs (AMD EPYC, Intel Xeon).", "rough r²SCAN bands, with their saddles and descents, in our DFT code, 21 runs (156 atoms): 188 to 2,975 s each on 4 vCPUs (AMD EPYC, AMD EPYC 9755, Intel Xeon).", "r²SCAN saddle search and single point, in our DFT code (156 atoms): 235 s on 8 vCPUs (AMD EPYC).", "single points in HSE06, DD-PBE0, HISS, with the search for lower states, in our DFT code, 2 runs (156 atoms): 568 to 639 s each on 16 vCPUs (AMD EPYC).", "HSE06 saddle search and single point, in our DFT code (156 atoms): 830 s on 16 vCPUs (AMD EPYC).", "r²SCAN relaxation and single point, in our DFT code (156 atoms): 243 s on 8 vCPUs (AMD EPYC).", "HSE06 relaxation and single point, in our DFT code (156 atoms): 481 s on 16 vCPUs (Intel Xeon).", "the whole cell's rough r²SCAN force constants, by finite differences, in our DFT code, 2 runs (156 atoms): 176 to 210 s each on one H100."]}